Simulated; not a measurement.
{"formula": "Gd3BiO7", "space_group": "Cmcm", "property": "effective masses", "method": {"name": "r²SCAN without spin–orbit coupling or phonons, as the bare bands' conductivity masses, averaged over each edge's carriers at 300 K", "program": "The DFT code and BoltzTraP2 26.3.1", "known_error": "We have no test on magnets, whose masses depend strongly on the functional."}, "notes": ["A carrier's mass is the harmonic mean over directions.", "The distance to the next band is the least at one k-point, among the states within 0.1 eV of the edge.", "Spin–orbit coupling on its heavy atoms can change the masses markedly.", "The moments are held in their order, which a real crystal may have lost at 300 K. Another order, even of nearly the same energy, can halve or double a heavy mass.", "Coordinates of k are in the reciprocal axes of the conventional cell.", "The remaining notes are on the crystal's structure and ground state.", "The gap in r²SCAN is typically 20 to 30% too narrow, by our tests.", "r²SCAN can choose the wrong magnetic order, or give one to a crystal that really has none."], "caution": "The crystal's structure or ground state is in some doubt; see the notes after the results.", "structure": {"cell": {"a": 7.6, "b": 10.774, "c": 7.704}, "sites": [["Gd", "4a", 0, 0, 0], ["Gd", "8g", 0.2342, 0.2648, 0.25], ["Bi", "4b", 0, 0.5, 0], ["O", "4c", 0, 0.1366, 0.25], ["O", "4c", 0, 0.4202, 0.25], ["O", "4c", 0, 0.8698, 0.25], ["O", "16h", 0.2052, 0.3744, 0.5298]], "relaxed_in": "r²SCAN", "starting_structure": "a guess, made by putting other elements into another crystal's structure, and relaxing or resizing it with learned potentials"}, "values": {"electron_mass_mₑ": 0.73, "electron_masses_by_direction_mₑ": {"along b": 0.69, "along a": 0.71, "along c": 0.8}, "electron_density_of_states_mass_mₑ": 0.69, "effective_density_of_conduction_states_at_300_K_per_cm3": 1.4e+19, "conduction_bottom_at": "Γ", "distance_to_the_next_conduction_band_of_its_spin_eV": 0.94, "hole_mass_mₑ": 2.1, "hole_masses_by_direction_mₑ": {"along a": 0.95, "along b": 3.8, "along c": 7.4}, "hole_density_of_states_mass_mₑ": 2.7, "effective_density_of_valence_states_at_300_K_per_cm3": 1.1e+20, "valence_top_at": "zone-boundary point k = (0, 1, 0)", "distance_to_the_next_valence_band_of_its_spin_eV": 0.03}, "ground_state": {"method": "r²SCAN", "program": "dft", "energy_above_hull_meV_per_atom": 7, "magnetic_order": "antiferromagnetic", "kind_of_order_is_decided_in_this_method": false}, "notes_on_the_results": {"notes": ["The remaining notes are on the crystal's structure and ground state.", "The crystal lies 7 meV per atom above another structure of this formula, one built by analogy with a form of Gd₃TaO₇, in space group P-1.", "The magnetic order is undecided, since the lowest states are too close to rank with confidence."]}, "run_times": {"this_property": ["r²SCAN single point with band energies, 5 runs (22 atoms, 128 k-points, spin-polarised): from 63 s (bands at 59 k-points) to 2.5 min (bands at 320 k-points) on 16 vCPUs (AMD EPYC), summing to 9.7 min.", "BoltzTraP2, band interpolation and Boltzmann transport (22 atoms, 10 bands, 570 irreducible k-points): 7 s on 4 vCPUs (Intel Xeon).", "Together these used 2.6 vCPU-hours."]}}